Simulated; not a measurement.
{"series": "Wet etching of Si(NH₂)₂(OH)–NHSiH₃ by OH⁻", "what_changes": "the number of explicit waters", "about": "These values are gathered from the members' own records, and the series may have further members that aren't given here. A pair of members is compared in the methods that have both. The methods disagree on it if two put it in opposite orders, each by more than any stated margin, and it's otherwise too close to tell if one is within that margin. Signs are counted likewise. A percentage is null where the mean size is within the margin. Agreement between methods doesn't show that they're right.", "quantities": [{"quantity": "the free-energy barrier at 25 °C, in kJ/mol, as the largest rise from the separate reactants, their complex or an intermediate", "methods_and_checks": ["Each cluster is a free molecule, whose name gives the bond that breaks after a dash, or as atoms 1 and 2 of its SMILES, and one step's rate isn't a film's etch rate. The functionals' values are def2-TZVPD single points by PySCF 2.15.1, in SMD water unless another continuum is named, on B3LYP-D4's structures, which a learned potential proposed, and with B3LYP-D4's vibrations. Any CCSD(T) is Psi4 1.11's DLPNO, with MP2's correction to the basis limit and ωB97M-V's solvation. The separate reactants are the cluster alone, and the etchant with its waters, each at 1 mol/L but for water, which is pure. Every method's barrier is along the path whose top is the lowest found by ωB97M-V, though it may start from a minimum beside that path, and every method's highest free energy is on that same path, which needn't be the lowest by the other methods. These calculations missed their check against measurements. ωB97M-V's barriers are 13 kJ/mol (17%) off on average for molecules in water, and order 49 of 53 clearly different pairs rightly, but its differences are about as far off as the measured ones are large. Against films' etch rates it's 27 kJ/mol (30%) off for Si, Ge and their compounds, and 44 (54%) too low for metals' oxides. It orders only 24 of 35 clear pairs of films rightly, and wrongly makes nitride faster than silica in dilute HF, and Ge slower than Si in H₂O₂.", {"for": ["no further water molecules", "1 further water molecule"], "about": "The continuum alone hydrates a small ion too weakly, so with few waters the separate reactants lie too high, by tens of kJ/mol where there are none, and the levels above them are too low. The barrier can still be much higher, with so little water to carry a proton or hydrate the group that leaves."}, "Water's own path also runs in such a bath, so a barrier above water's doesn't mean that this etchant slows the step."], "members": [{"member": "no further water molecules", "note": "Associative.", "ωB97M-V": 70.1, "PBE0-D3(BJ)": 73.3, "r²SCAN-D4": 70.3, "LC-ωPBE-D3(BJ)": 77.6, "CCSD(T)": 72.5, "ωB97M-V in C-PCM": 60.9}, {"member": "1 further water molecule", "note": "Associative.", "ωB97M-V": 49.5, "PBE0-D3(BJ)": 56.7, "r²SCAN-D4": 53.5, "LC-ωPBE-D3(BJ)": 51.1, "CCSD(T)": 54.5, "ωB97M-V in C-PCM": 50.6}, {"member": "2 further water molecules", "note": "Associative.", "ωB97M-V": 60.9, "PBE0-D3(BJ)": 67.7, "r²SCAN-D4": 61.4, "LC-ωPBE-D3(BJ)": 65.4, "CCSD(T)": 66.4, "ωB97M-V in C-PCM": 56.8}, {"member": "3 further water molecules", "note": "Associative.", "ωB97M-V": 59.1, "PBE0-D3(BJ)": 63.7, "r²SCAN-D4": 58.0, "LC-ωPBE-D3(BJ)": 60.1, "CCSD(T)": 64.0, "ωB97M-V in C-PCM": 61.3}, {"member": "4 further water molecules", "note": "Associative.", "ωB97M-V": 57.0, "PBE0-D3(BJ)": 60.9, "r²SCAN-D4": 56.0, "LC-ωPBE-D3(BJ)": 60.3, "ωB97M-V in C-PCM": 60.4}, {"member": "6 further water molecules", "note": "Associative.", "ωB97M-V": 55.9, "PBE0-D3(BJ)": 61.3, "r²SCAN-D4": 56.3, "LC-ωPBE-D3(BJ)": 62.3, "ωB97M-V in C-PCM": 60.0}], "agreement": {"margin": 4.0, "all methods": {"on_each_member's_sign": {"agree": 6, "disagree": 0}, "on_each_pair's_order": {"agree": 4, "disagree": 1, "too_close_to_tell": 10}}, "PBE0-D3(BJ) against ωB97M-V": {"on_each_member's_sign": {"agree": 6, "disagree": 0}, "on_each_pair's_order": {"agree": 10, "disagree": 0, "too_close_to_tell": 5}, "mean_difference": 5.18, "mean_absolute_difference_as_percent_of_the_mean_size": 8.8, "mean_absolute_difference_in_changes_between_members_as_percent_of_their_mean_size": 24.6}, "r²SCAN-D4 against ωB97M-V": {"on_each_member's_sign": {"agree": 6, "disagree": 0}, "on_each_pair's_order": {"agree": 8, "disagree": 0, "too_close_to_tell": 7}, "mean_difference": 0.5, "mean_absolute_difference_as_percent_of_the_mean_size": 2.0, "mean_absolute_difference_in_changes_between_members_as_percent_of_their_mean_size": 25.1}, "LC-ωPBE-D3(BJ) against ωB97M-V": {"on_each_member's_sign": {"agree": 6, "disagree": 0}, "on_each_pair's_order": {"agree": 9, "disagree": 0, "too_close_to_tell": 6}, "mean_difference": 4.05, "mean_absolute_difference_as_percent_of_the_mean_size": 6.9, "mean_absolute_difference_in_changes_between_members_as_percent_of_their_mean_size": 40.0}, "ωB97M-V in C-PCM against ωB97M-V": {"on_each_member's_sign": {"agree": 6, "disagree": 0}, "on_each_pair's_order": {"agree": 6, "disagree": 0, "too_close_to_tell": 9}, "mean_difference": -0.417, "mean_absolute_difference_as_percent_of_the_mean_size": 6.8, "mean_absolute_difference_in_changes_between_members_as_percent_of_their_mean_size": 75.0}, "CCSD(T) against ωB97M-V": {"on_each_member's_sign": {"agree": 4, "disagree": 0}, "on_each_pair's_order": {"agree": 5, "disagree": 0, "too_close_to_tell": 1}, "mean_difference": 4.45, "mean_absolute_difference_as_percent_of_the_mean_size": 7.4, "mean_absolute_difference_in_changes_between_members_as_percent_of_their_mean_size": 14.8}}}, {"quantity": "the path's highest free energy above the separate reactants at 25 °C, in kJ/mol", "methods_and_checks": ["Each cluster is a free molecule, whose name gives the bond that breaks after a dash, or as atoms 1 and 2 of its SMILES, and one step's rate isn't a film's etch rate. The functionals' values are def2-TZVPD single points by PySCF 2.15.1, in SMD water unless another continuum is named, on B3LYP-D4's structures, which a learned potential proposed, and with B3LYP-D4's vibrations. Any CCSD(T) is Psi4 1.11's DLPNO, with MP2's correction to the basis limit and ωB97M-V's solvation. The separate reactants are the cluster alone, and the etchant with its waters, each at 1 mol/L but for water, which is pure. Every method's barrier is along the path whose top is the lowest found by ωB97M-V, though it may start from a minimum beside that path, and every method's highest free energy is on that same path, which needn't be the lowest by the other methods. These calculations missed their check against measurements. ωB97M-V's barriers are 13 kJ/mol (17%) off on average for molecules in water, and order 49 of 53 clearly different pairs rightly, but its differences are about as far off as the measured ones are large. Against films' etch rates it's 27 kJ/mol (30%) off for Si, Ge and their compounds, and 44 (54%) too low for metals' oxides. It orders only 24 of 35 clear pairs of films rightly, and wrongly makes nitride faster than silica in dilute HF, and Ge slower than Si in H₂O₂.", {"for": ["no further water molecules", "1 further water molecule"], "about": "The continuum alone hydrates a small ion too weakly, so with few waters the separate reactants lie too high, by tens of kJ/mol where there are none, and the levels above them are too low. The barrier can still be much higher, with so little water to carry a proton or hydrate the group that leaves."}, "Water's own path also runs in such a bath, so a barrier above water's doesn't mean that this etchant slows the step."], "members": [{"member": "no further water molecules", "ωB97M-V": 40.6, "PBE0-D3(BJ)": 39.8, "r²SCAN-D4": 31.7, "LC-ωPBE-D3(BJ)": 51.5, "CCSD(T)": 40.6, "ωB97M-V in C-PCM": 10.8}, {"member": "1 further water molecule", "ωB97M-V": 42.5, "PBE0-D3(BJ)": 45.6, "r²SCAN-D4": 39.3, "LC-ωPBE-D3(BJ)": 48.0, "CCSD(T)": 44.8, "ωB97M-V in C-PCM": 34.3}, {"member": "2 further water molecules", "ωB97M-V": 56.7, "PBE0-D3(BJ)": 59.7, "r²SCAN-D4": 51.4, "LC-ωPBE-D3(BJ)": 64.2, "CCSD(T)": 59.7, "ωB97M-V in C-PCM": 50.2}, {"member": "3 further water molecules", "ωB97M-V": 55.9, "PBE0-D3(BJ)": 56.9, "r²SCAN-D4": 50.1, "LC-ωPBE-D3(BJ)": 59.2, "CCSD(T)": 59.1, "ωB97M-V in C-PCM": 61.3}, {"member": "4 further water molecules", "ωB97M-V": 57.0, "PBE0-D3(BJ)": 53.8, "r²SCAN-D4": 51.5, "LC-ωPBE-D3(BJ)": 60.3, "ωB97M-V in C-PCM": 60.4}, {"member": "6 further water molecules", "ωB97M-V": 55.9, "PBE0-D3(BJ)": 58.0, "r²SCAN-D4": 50.3, "LC-ωPBE-D3(BJ)": 62.3, "ωB97M-V in C-PCM": 60.0}], "agreement": {"margin": 4.0, "all methods": {"on_each_member's_sign": {"agree": 6, "disagree": 0}, "on_each_pair's_order": {"agree": 8, "disagree": 2, "too_close_to_tell": 5}}, "PBE0-D3(BJ) against ωB97M-V": {"on_each_member's_sign": {"agree": 6, "disagree": 0}, "on_each_pair's_order": {"agree": 8, "disagree": 0, "too_close_to_tell": 7}, "mean_difference": 0.867, "mean_absolute_difference_as_percent_of_the_mean_size": 4.3, "mean_absolute_difference_in_changes_between_members_as_percent_of_their_mean_size": 35.3}, "r²SCAN-D4 against ωB97M-V": {"on_each_member's_sign": {"agree": 6, "disagree": 0}, "on_each_pair's_order": {"agree": 8, "disagree": 0, "too_close_to_tell": 7}, "mean_difference": -5.72, "mean_absolute_difference_as_percent_of_the_mean_size": 11.1, "mean_absolute_difference_in_changes_between_members_as_percent_of_their_mean_size": 24.2}, "LC-ωPBE-D3(BJ) against ωB97M-V": {"on_each_member's_sign": {"agree": 6, "disagree": 0}, "on_each_pair's_order": {"agree": 8, "disagree": 0, "too_close_to_tell": 7}, "mean_difference": 6.15, "mean_absolute_difference_as_percent_of_the_mean_size": 12.0, "mean_absolute_difference_in_changes_between_members_as_percent_of_their_mean_size": 41.3}, "ωB97M-V in C-PCM against ωB97M-V": {"on_each_member's_sign": {"agree": 6, "disagree": 0}, "on_each_pair's_order": {"agree": 8, "disagree": 0, "too_close_to_tell": 7}, "mean_difference": -5.27, "mean_absolute_difference_as_percent_of_the_mean_size": 18.6, "mean_absolute_difference_in_changes_between_members_as_percent_of_their_mean_size": 178.8}, "CCSD(T) against ωB97M-V": {"on_each_member's_sign": {"agree": 4, "disagree": 0}, "on_each_pair's_order": {"agree": 4, "disagree": 0, "too_close_to_tell": 2}, "mean_difference": 2.12, "mean_absolute_difference_as_percent_of_the_mean_size": 4.3, "mean_absolute_difference_in_changes_between_members_as_percent_of_their_mean_size": 16.7}}}]}